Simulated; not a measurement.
{"formula": "AuSb2F12", "space_group": "P-1", "property": "magnetic ground state among collinear orders", "method": {"name": "r²SCAN+rVV10", "program": "dft", "known_error": "On insulators without a U in our tests, it told rightly whether a magnet has a net moment or is an antiferromagnet in 124 of 135, missed measured ordered moments by 0.4 μB on average, and gave an order to 9 of 22 that really have none. Its competing phases and elements may have used one too. Put on one zero, their energies agreed within 0.13 meV per atom in nine of ten, but about one magnetic run in fifty ended in another state."}, "notes": ["The moments are spins alone, and a site's is that within a sphere whose radius is about 0.4 of its atom's shortest bond.", "A label such as F3 counts that element's sites, in the structure's order.", "The values with spin–orbit coupling rest on a further run, with no atom moved and the spins started along c. All the others leave it out.", "Without a U, the gap in r²SCAN+rVV10 of a compound with moments on an open d shell can be several times too narrow.", "With spin–orbit coupling a gap in r²SCAN+rVV10 is usually too narrow, so it needn't be nearer the real one than the gap without."], "caution": "Some of these results are doubtful; see the notes after them.", "values": {"magnetic_order": "antiferromagnetic", "kind_of_order_is_decided_in_this_method": true, "net_moment_μB_per_formula_unit": 0.0, "site_moments_μB": {"Au": [0.62, -0.62], "F3": [0.07, -0.07], "F4": [0.07, -0.07]}, "with_spin_orbit": {"sizes_of_spin_moments_μB": {"Au": 0.59}}, "without_it_on_the_same_k_points": {"sizes_of_spin_moments_μB": {"Au": 0.62}}, "list_of_orders": [{"order": "the ground state's order (spins opposed in all of the Au–Au pairs at 5.04 Å, all at 5.23 Å and all at 8.48 Å)", "energy_meV_per_magnetic_atom": -0.8}, {"order": "spins opposed in all of the Au–Au pairs at 5.04 Å, all at 5.23 Å and none at 8.48 Å", "energy_meV_per_magnetic_atom": -0.8}, {"order": "spins opposed in none of the Au–Au pairs at 5.04 Å, all at 5.23 Å and none at 8.48 Å", "energy_meV_per_magnetic_atom": -0.6}, {"order": "spins opposed in none of the Au–Au pairs at 5.04 Å, all at 5.23 Å and all at 8.48 Å", "energy_meV_per_magnetic_atom": -0.6}, {"order": "parallel spins", "energy_meV_per_magnetic_atom": 0}]}, "structure": {"cell": {"a": 5.035, "b": 5.234, "c": 8.485, "alpha": 78.66, "beta": 90.27, "gamma": 72.53}, "sites": [["Au", "1a", 0, 0, 0], ["Sb", "2i", 0.2452, 0.5387, 0.7251], ["F", "2i", 0.1247, 0.2431, 0.2741], ["F", "2i", 0.1559, 0.2852, 0.6258], ["F", "2i", 0.1864, 0.3148, 0.9331], ["F", "2i", 0.3222, 0.7634, 0.8718], ["F", "2i", 0.3296, 0.7577, 0.5455], ["F", "2i", 0.379, 0.6736, 0.225]], "relaxed_in": "r²SCAN+rVV10", "starting_structure": "a guess, made by putting other elements into another crystal's structure, and relaxing or resizing it with learned potentials"}, "ground_state": {"method": "r²SCAN+rVV10", "program": "dft", "energy_above_hull_meV_per_atom": 0}, "notes_on_the_results": {"notes": ["By their coarse meshes of k-points, the list's energies can be several meV off.", "The lowest orders that were compared lie within 1 meV per magnetic atom of each other, so in this method the crystal would order only below about 10 K, if at all, unless other pairs of spins couple more strongly.", "Spins are opposed in all of the Au–Au pairs at 5.04 Å and in all at 5.23 Å. The spins form alternating (111) layers, 3.9 Å apart.", "This is the lowest state found from 13 collinear starts. The list's distances and energies, per Au, are from rougher runs with fewer k-points, on the structure relaxed from parallel spins. With the full k-points, and relaxed only where that promised a gain, this state lies 0.8 meV per Au below parallel spins. Relaxing this order promised next to no gain, so its structure is the one to which the parallel start relaxed. The list leaves out further states, from 0.0 up.", "The ground state's band edges weren't searched for again with spin–orbit coupling, so its gap with that may be too wide."]}}